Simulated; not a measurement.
{"property": "segregation of a dopant, solute or vacancy to a planar fault", "host": "Al3Sc", "host_structure": "L1₂", "fault": "superlattice intrinsic stacking fault on (1 1 1), with a shift of 1/3[-1 -1 2]", "guest": "Mg on a site of Al", "series": ["Guests on sites of Al at the superlattice intrinsic stacking fault on (1 1 1), with a shift of 1/3[-1 -1 2] in L1₂ Al3Sc"], "definition": "A segregation energy is that of the cell with the guest at a site, less that with it at the reference, 10.6 Å from the fault's middle. A negative one means that the fault binds the guest.", "method": "r²SCAN, with plane waves and PAW, in a fixed periodic cell of 120 sites, in which the faults lie 24 Å apart and the guest 10.0 Å from its images. The learned potential PET-MAD, which knows no charge, relaxed 15 starts, with the guest or its neighbours pushed off each site. r²SCAN relaxed every atom, from each ideal site, keeping each start's symmetry. The plane waves faded out smoothly about a cutoff of 330 eV, with Gaussian smearing of 0.2 eV, and energies are taken to zero width. It was relaxed on 3×3×1 k-points, and its energy is on 7×7×2. The DFT code's search for lower electronic states ran on each final structure, on the coarser mesh, and included magnetic ones. PBEsol and RPBE repeated the main sites as single points on r²SCAN's structures, at 300 and 300 eV. The structures were scaled by 0.996 for PBEsol and 1.013 for RPBE, which brings the pure host to that functional's own volume. There is no spin–orbit coupling, and no vibration or temperature. Neighbours are listed out to 3.53 Å, or to 1.22 times the nearest one's distance if that is more.", "known_errors": "These segregation energies haven't been checked against measurements. Wider or longer cells, or denser k-meshes, moved the energies of ten substitutional solutes in nonmagnetic elemental metals by 0.005 eV (5%) on average, and at most by 0.02. Larger cells weren't tried in compounds. A search with three times the starts and no symmetry changed one of 13 cases drawn at random, none of them an interstitial, by over 0.01 eV. That was Ni in TiN, by 0.06, which can leave its site in several directions. A metal's expansion is an estimate, corrected by the finer mesh's stress and a guessed stiffness, and can differ by 0.05 Å from its relaxed structure's.", "segregation_energy_on_the_site_nearest_the_fault's_middle_eV": {"r2SCAN": -0.009, "PBEsol": -0.019, "RPBE": 0.003}, "agreement": "A method is within 0.01 of zero, so the sign is unsure. They span 0.022, or 213% of their mean size.", "lowest_site_near_the_fault": {"height_ang": 3.5, "segregation_energy_eV": {"r2SCAN": -0.018, "PBEsol": -0.015, "RPBE": -0.009}}, "sites": [{"height_ang": 1.16, "segregation_energy_eV": {"r2SCAN": -0.009, "PBEsol": -0.019, "RPBE": 0.003}, "r2SCAN": {"without_the_guest": {"neighbours_ang": "2 Al at 2.744, 2 Al at 2.832, 2 Al at 2.854, 2 Sc at 2.891, 1 Sc at 2.910, 1 Sc at 2.919, 2 Al at 3.036", "bader_charge_e": -0.47}, "neighbours_ang": "2 Al at 2.821, 2 Al at 2.868, 2 Al at 2.888, 1 Sc at 2.929, 3 Sc at 2.939, 2 Al at 2.977", "move_off_the_site_ang": 0.07, "bader_charge_e": 1.47, "segregation_on_the_coarser_mesh_eV": 0.002}}, {"height_ang": 3.5, "segregation_energy_eV": {"r2SCAN": -0.018, "PBEsol": -0.015, "RPBE": -0.009}, "r2SCAN": {"without_the_guest": {"neighbours_ang": "2 Al at 2.854, 2 Al at 2.877, 1 Sc at 2.881, 2 Al at 2.886, 3 Sc at 2.890, 2 Al at 2.903", "bader_charge_e": -0.37}, "neighbours_ang": "2 Al at 2.875, 2 Al at 2.896, 2 Al at 2.905, 2 Al at 2.908, 2 Sc at 2.932, 1 Sc at 2.935, 1 Sc at 2.945", "move_off_the_site_ang": 0.01, "bader_charge_e": 1.48, "segregation_on_the_coarser_mesh_eV": -0.012}}, {"height_ang": 5.86, "segregation_energy_eV": {"r2SCAN": 0.009}, "r2SCAN": {"without_the_guest": {"neighbours_ang": "6 Al at 2.888, 4 Sc at 2.892, 2 Al at 2.891", "bader_charge_e": -0.43}, "neighbours_ang": "5 Al at 2.903, 3 Al at 2.908, 2 Sc at 2.935, 1 Sc at 2.943, 1 Sc at 2.952", "move_off_the_site_ang": 0.0, "bader_charge_e": 1.47, "segregation_on_the_coarser_mesh_eV": 0.004}}, {"height_ang": 8.22, "segregation_energy_eV": {"r2SCAN": -0.011}, "r2SCAN": {"without_the_guest": {"neighbours_ang": "8 Al at 2.890, 3 Sc at 2.891, 1 Sc at 2.902", "bader_charge_e": -0.42}, "neighbours_ang": "4 Al at 2.903, 4 Al at 2.911, 2 Sc at 2.936, 1 Sc at 2.942, 1 Sc at 2.949", "move_off_the_site_ang": 0.0, "bader_charge_e": 1.47, "segregation_on_the_coarser_mesh_eV": -0.011}}, {"height_ang": 10.58, "role": "the reference", "stands_at_eV": 0.0, "r2SCAN": {"without_the_guest": {"neighbours_ang": "8 Al at 2.891, 4 Sc at 2.890", "bader_charge_e": -0.42}, "neighbours_ang": "4 Al at 2.903, 4 Al at 2.910, 2 Sc at 2.935, 2 Sc at 2.942", "move_off_the_site_ang": 0.0, "bader_charge_e": 1.47}}], "change_in_the_fault's_energy_for_each_percent_of_those_sites_mJ_per_m2": {"about": "It's an estimate for dilute guests spread at random, with no segregation. One part sums the energies on the 6 atomic planes of Al nearest the fault, and is uncertain by about 1.1, from the reference alone. The other is from the fault's own stress, as each per cent changes the lattice by +0.086%, taken as alike along all axes.", "r2SCAN": -3.8, "its_parts": {"from_the_sites": -0.6, "from_the_lattice": -3.2}}, "relaxation_volume_at_the_reference_from_the_cell's_pressure_r2SCAN_ang3": 5.8, "clean_fault_r2SCAN": {"energy_mJ_per_m2": 224, "expansion_along_the_normal_ang": -0.08, "volume_for_each_site_ang3": 17.03}, "perfect_crystal_r2SCAN": {"space_group": "Pm-3m (221)", "unstrained_cell_to_which_the_indices_refer": {"a_ang": 4.087, "b_ang": 4.087, "c_ang": 4.087, "alpha": 90.0, "beta": 90.0, "gamma": 90.0}, "bulk_modulus_at_fixed_shape_and_sites_GPa": 94}, "structures_r2SCAN": {"about": "The atoms are those nearest the guest, in Å from it, with z along the fault's normal.", "cell_ang": [[8.669, -5.005, 0.0], [0.0, 10.01, 0.0], [-2.89, -1.668, 23.551]], "at_a_height_of_1.16_ang": ["Mg 0.000 0.000 0.000", "Al -2.820 0.015 -0.003", "Al -1.422 2.436 -0.002", "Al -0.047 1.625 -2.363", "Al -1.430 -0.769 -2.364", "Al 0.023 1.672 2.352", "Al -1.438 -0.857 2.354", "Sc 1.484 -0.855 -2.376", "Sc 1.476 2.541 -0.026", "Sc -1.464 -2.549 -0.026", "Sc 1.479 -0.856 2.392", "Al 2.976 0.028 -0.002", "Al 1.465 -2.593 -0.001", "Al -2.799 1.617 -2.356", "Al -2.877 1.659 2.350", "Al 2.884 1.660 2.344", "Al 0.003 -3.332 2.344", "Al 0.086 -3.375 -2.354", "Al 2.967 1.614 -2.354", "Al 0.023 -0.009 -4.709", "Al 0.085 -4.965 -0.003", "Sc -4.304 2.484 -0.024", "Sc -1.432 0.828 4.695", "Sc -1.429 4.173 -2.338", "Al -2.876 -3.342 2.349", "Sc -1.434 4.171 2.347", "Sc -4.332 -0.847 2.346", "Al 1.457 0.833 4.711", "Al 0.007 -1.677 4.713", "Al 2.840 -3.385 -2.357"], "at_the_reference": ["Mg 0.000 0.000 0.000", "Al -2.902 -0.004 -0.008", "Al 2.902 0.004 0.010", "Al -1.448 2.516 -0.009", "Al 1.448 -2.516 0.008", "Al 0.009 1.677 2.377", "Al -1.449 -0.847 2.378", "Al 1.447 0.844 -2.379", "Al -0.009 -1.676 -2.379", "Sc 1.467 2.542 -0.002", "Sc -1.467 -2.542 -0.002", "Sc -1.467 0.847 -2.403", "Sc 1.465 -0.847 2.407", "Al 2.882 1.666 2.363", "Al -0.002 -3.330 2.363", "Al -2.885 -1.665 -2.365", "Al -0.001 3.331 -2.365", "Al 2.887 -1.667 -2.369", "Al -2.890 1.668 2.368", "Al 0.000 -5.005 0.001", "Sc 4.334 -2.502 -0.002", "Sc 4.338 0.837 -2.365", "Sc 1.443 -4.176 -2.365", "Sc -1.445 4.176 2.368", "Sc -4.340 -0.838 2.368", "Al 2.893 3.340 -2.370", "Al -2.894 -3.340 2.368", "Al 2.895 -3.339 2.368", "Al -2.896 3.339 -2.370", "Sc -1.447 0.835 4.730"]}, "run_times": ["r²SCAN relaxation of the perfect crystal, in the DFT code (4 atoms): 14 s on 8 vCPUs (AMD EPYC).", "a search of a boundary's structures on the learned potential PET-MAD (40 atoms): 38 s on 16 vCPUs (Intel Xeon).", "r²SCAN relaxation of a fault, with single points of it and of the perfect crystal, in the DFT code (40 atoms): 290 s on 16 vCPUs (AMD EPYC).", "a search of a guest's sites and forms on the learned potential PET-MAD (120 atoms): 31 s on 16 vCPUs (AMD EPYC).", "r²SCAN runs of the wide cell without a guest, in the DFT code, 2 runs (120 atoms): 52 to 127 s each on 16 vCPUs (AMD EPYC).", "r²SCAN relaxation and single point of a guest at one site, in the DFT code, 5 runs (120 atoms): 294 to 1,761 s each on 16 vCPUs (AMD EPYC, Intel Xeon).", "PBEsol search for the perfect crystal's volume, in the DFT code (4 atoms): 5 s on 8 vCPUs (AMD EPYC).", "PBEsol single points on r²SCAN's structures, in the DFT code, 3 runs (120 atoms): 745 to 833 s each on 16 vCPUs (Intel Xeon).", "RPBE search for the perfect crystal's volume, in the DFT code (4 atoms): 6 s on 8 vCPUs (AMD EPYC).", "RPBE single points on r²SCAN's structures, in the DFT code, 3 runs (120 atoms): 288 to 788 s each on 16 vCPUs (Intel Xeon, Intel Xeon Platinum 8488C)."]}